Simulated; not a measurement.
{"material": "P4₂/mnm RuIn₃(001) on R-3m BaSiF₆(10-10)", "family": "junctions of semiconductors and insulators", "design": {"substrate": "BaSiF6", "film": "RuIn3", "fit": 1}, "method": "One abrupt interface between two stoichiometric slabs in vacuum, at 0 K, with the film strained to the substrate. Indices are on the axes of each space group's standard setting. Each crystal was relaxed beforehand in r²SCAN+rVV10 in VASP. The learned potential PET-MAD ranked its faces and endings, and with D3 chose the arrangement, and but for magnetic metals and some other magnets set the film's thinning and inner displacements and each slab's far face, which DFT holds as they are. r²SCAN+rVV10 in our DFT code (PAW, 480 eV, dipole correction) relaxed up to 6 Å on each side of the interface, and the same atoms of each slab alone, for up to three pairs of endings. The values are those of the pair with the highest work of separation less the cost of its two cuts, which is the potential's less what the bare slabs gain in DFT. Band edges are those of the unstrained bulk crystals in HSE06, plus any spin–orbit shift from r²SCAN in VASP, lined up by the atoms' potentials in each slab's middle, and followed to the interface along any field there.", "check_against_measurements": {"summary": "The valence offsets were compared with published measurements on 103 pairs, whatever face was measured, and the conduction offsets on 40, many of them derived from measured gaps. They were 0.91 and 0.93 eV off (root mean square). Half of the valence offsets were within 0.38 eV, but 19 missed by over 1 eV, and the worst by 3.9 eV. Sorted afterwards, those with a face that is said to be made neutral by a partly filled plane, or with a warning of a field, did no better than predicting no change, and those with a gap of over 6 eV were about 1.2 eV off. The work and the dipole are unchecked. About a fifth of the library was added after this comparison: most of its magnets, ordered alloys and semimetals, every crystal of over 24 atoms, and those with Pr, Nd or a noble gas.", "properties": {"valence offset": {"bar": "missed, with a mean error in a change of 0.92 eV, against a bar of 0.35 and 1.76 for predicting no change", "least_change_taken_as_resolved": "0.95 eV"}, "conduction offset": {"bar": "missed, with a mean error in a change of 0.70 eV, against a bar of 0.35 and 1.42 for predicting no change", "least_change_taken_as_resolved": "0.95 eV"}}}, "warnings": ["Nothing tests how far the two crystals would react in time, or whether this interface could be grown. Other faces, endings or oxygen contents can give very different values."], "caution": "Some of these results are doubtful; see the notes after them.", "substrate": {"formula": "BaSiF6", "space_group": "R-3m", "lattice_lengths_A": [7.131, 7.131, 6.939], "face": "(10-10)", "cells_in_the_ending": 1, "outer_planes_before_relaxing": "F, F₂ at 0.7 Å, BaSi at 1.4 Å, F₃ at 2.1 Å", "on_the_relaxed_bare_face": "each element's outermost atom lies at a depth of 0.0 Å for F, 1.3 Å for Si and 1.4 Å for Ba", "hse06_gap_eV": 10.32, "r2scan_rvv10_gap_without_spin_orbit_coupling_eV": 8.84, "spin_orbit_coupling_included": true, "bare_ionisation_energy_eV": 10.42, "bare_electron_affinity_eV": 0.1}, "film": {"formula": "RuIn3", "space_group": "P4_2/mnm", "lattice_lengths_A": [7.008, 7.008, 7.279], "face": "(001)", "cells_in_the_ending": 1, "outer_planes_before_relaxing": "In₂, Ru₂In₂ at 1.9 Å (the cut goes through a plane of In₄, and leaves it partly filled, with In₂)", "on_the_relaxed_bare_face": "each element's outermost atom lies at a depth of 0.0 Å for In and 1.5 Å for Ru", "note": "The lattice lengths are the unstrained crystal's, and the bare levels the strained film's.", "hse06_gap_eV": 0.56, "r2scan_rvv10_gap_without_spin_orbit_coupling_eV": 0.38, "spin_orbit_coupling_included": true, "bare_ionisation_energy_eV": 4.27, "bare_electron_affinity_eV": 3.71}, "fit": "1 cell of RuIn₃(001) on 1 of BaSiF₆(10-10), with [010] along [0001], in 49.5 Å² and 128 atoms; the film is strained by +1.8% and −1.0% in the plane and −0.1% along its normal", "values": {"valence_offset_eV": 6.4, "conduction_offset_eV": -3.36, "work_of_separation_J_per_m2": 0.42, "shortest_distance_across_A": 2.44, "interface_dipole_eV": 0.25, "alignment": "straddling (type I), with the lower conduction edge in RuIn₃ and the higher valence edge in RuIn₃"}, "standard_errors": {}, "definitions": {"valence_offset_eV": "The film's valence edge less the substrate's.", "conduction_offset_eV": "The film's conduction edge less the substrate's.", "work_of_separation_J_per_m2": "The energy to part the interface into two relaxed slabs, with the film still strained.", "shortest_distance_across_A": "The shortest distance between an atom of the substrate and one of the film.", "interface_dipole_eV": "How far joining raises the film's levels against the substrate's, from where a common vacuum level puts them."}, "search": ["the learned potential PET-MAD, with D3's dispersion, relaxed 32 placings of 2 pairs of endings, and has a work of separation of 0.53 J/m² for this one", "BaSiF₆ ends, before relaxing and in one cell of its face, in F, F₂ at 0.7 Å, BaSi at 1.4 Å, F₃ at 2.1 Å", "RuIn₃ ends, before relaxing and in one cell of its face, in In₂, Ru₂In₂ at 1.9 Å (the cut goes through a plane of In₄, and leaves it partly filled, with In₂)"], "other_endings": ["in the same DFT with RuIn₃ ending in another arrangement of the same planes, which ranks 0.23 J/m² behind: valence offset +6.29 eV, conduction offset −3.46 eV, dipole +0.28 eV and work of separation 0.35 J/m², with a bare ionisation energy of 4.41 eV for RuIn₃ and In–F nearest across (its joined cell's furthest atom, of In, moved 0.52 Å; less sure, for a field in a slab, next to no gap in the joined cell and states deep in a bare slab's gap)"], "bonding": "shortest distance across 2.44 Å (In–F, the film's atom first); contacts within 1.17 times their covalent radii and 0.7 Å of both atoms' shortest: In–Ba 2.0 per nm² at 3.96 Å, Ru–Ba 2.0 per nm² at 3.97 Å", "structure": {"cell_A": [[6.939, 0.0, 0.0], [0.0, 7.131, 0.0], [0.0, 0.0, 60.48]], "symbols": "F F F Ba Si F F F F F F Ba Si F F F F F F Ba Si F F F F F F Ba Si F F F F F F Ba Si F F F F F F Ba Si F F F F F F Ba Si F F F F F F Ba Si F F F F F F Ba Si F F F In In Ru Ru In In In In In In Ru Ru In In In In In In Ru Ru In In In In In In Ru Ru In In In In In In Ru Ru In In In In In In Ru Ru In In In In In In Ru Ru In In In In", "substrate_atoms": 72, "positions_from_the_learned_potential_A": [[4.62, 7.13, 7.82], [6.69, 1.18, 8.48], [6.7, 5.97, 8.48], [2.18, 0.0, 9.3], [5.69, 0.0, 9.12], [4.69, 5.93, 9.85], [4.68, 1.2, 9.84], [0.15, 3.57, 9.95], [6.65, 0.01, 10.56], [2.2, 4.74, 10.48], [2.19, 2.39, 10.48], [4.72, 3.57, 11.26], [1.2, 3.57, 11.23], [0.26, 2.37, 11.98], [0.26, 4.76, 11.98], [2.46, 7.13, 11.98], [2.27, 3.57, 12.54], [4.46, 1.18, 12.66], [4.46, 5.95, 12.66], [6.92, 0.0, 13.32], [3.47, 7.13, 13.35], [2.47, 5.94, 14.04], [2.47, 1.19, 14.04], [4.78, 3.57, 14.04], [4.47, 7.13, 14.72], [6.78, 4.75, 14.72], [6.78, 2.38, 14.72], [2.31, 3.57, 15.41], [5.78, 3.57, 15.41], [4.78, 2.38, 16.1], [4.78, 4.75, 16.1], [0.16, 7.13, 16.1], [6.78, 3.57, 16.78], [2.16, 1.19, 16.78], [2.16, 5.94, 16.78], [4.63, 7.13, 17.47], [1.16, 7.13, 17.47], [0.16, 5.94, 18.15], [0.16, 1.19, 18.15], [2.47, 3.57, 18.16], [2.16, 7.13, 18.84], [4.47, 4.75, 18.84], [4.47, 2.38, 18.84], [6.94, 3.57, 19.53], [3.47, 3.57, 19.53], [2.47, 2.38, 20.21], [2.47, 4.75, 20.21], [4.78, 7.13, 20.22], [4.47, 3.57, 20.9], [6.78, 1.19, 20.9], [6.78, 5.94, 20.9], [2.31, 0.0, 21.51], [5.79, 0.0, 21.57], [4.79, 5.95, 22.29], [4.79, 1.18, 22.28], [0.09, 3.56, 22.46], [6.79, 0.0, 22.96], [2.1, 4.76, 23.02], [2.1, 2.36, 23.04], [4.58, 3.57, 23.56], [1.17, 3.57, 23.77], [0.18, 2.4, 24.54], [0.18, 4.75, 24.53], [2.58, 7.1, 24.35], [2.24, 3.58, 25.06], [4.54, 1.2, 25.03], [4.58, 5.92, 25.1], [0.09, 0.0, 25.65], [3.56, 7.12, 25.72], [2.55, 5.99, 26.44], [2.52, 1.2, 26.37], [4.52, 0.08, 27.09], [1.81, 0.18, 52.47], [4.58, 6.02, 52.66], [6.76, 6.25, 51.09], [4.57, 3.98, 50.95], [2.02, 4.54, 51.33], [5.64, 1.59, 51.33], [6.72, 3.92, 49.4], [4.52, 6.19, 49.41], [1.11, 0.38, 49.21], [3.27, 2.55, 49.22], [3.26, 0.36, 47.48], [1.1, 2.61, 47.48], [2.16, 5.05, 47.54], [5.65, 1.47, 47.52], [3.24, 2.61, 45.81], [1.11, 0.37, 45.8], [4.56, 6.15, 45.6], [6.72, 3.94, 45.61], [6.71, 6.19, 43.88], [4.57, 3.91, 43.89], [2.17, 5.05, 43.89], [5.63, 1.48, 43.89], [6.72, 3.94, 42.17], [4.56, 6.15, 42.17], [1.11, 0.37, 41.97], [3.25, 2.61, 41.96], [3.27, 0.37, 40.25], [1.09, 2.6, 40.25], [2.16, 5.06, 40.25], [5.65, 1.48, 40.25], [3.24, 2.61, 38.54], [1.11, 0.37, 38.53], [4.56, 6.15, 38.33], [6.72, 3.94, 38.33], [6.71, 6.19, 36.61], [4.57, 3.91, 36.61], [2.17, 5.05, 36.62], [5.63, 1.48, 36.62], [6.72, 3.94, 34.9], [4.56, 6.15, 34.9], [1.11, 0.37, 34.7], [3.25, 2.61, 34.69], [3.25, 0.36, 33.02], [1.1, 2.62, 33.01], [2.18, 5.06, 32.96], [5.64, 1.47, 32.98], [3.25, 2.6, 31.3], [1.09, 0.41, 31.27], [4.55, 6.17, 31.07], [6.75, 3.93, 31.11], [6.71, 6.13, 29.52], [4.54, 3.86, 29.41], [2.33, 5.58, 29.1], [5.64, 1.41, 29.19], [6.74, 3.97, 27.91], [2.53, 2.79, 28.08]], "relaxed_positions_A": [[4.62, 7.13, 7.82], [6.69, 1.18, 8.48], [6.7, 5.97, 8.48], [2.18, 0.0, 9.3], [5.69, 0.0, 9.12], [4.69, 5.93, 9.85], [4.68, 1.2, 9.84], [0.15, 3.57, 9.95], [6.65, 0.01, 10.56], [2.2, 4.74, 10.48], [2.19, 2.39, 10.48], [4.72, 3.57, 11.26], [1.2, 3.57, 11.23], [0.26, 2.37, 11.98], [0.26, 4.76, 11.98], [2.46, 7.13, 11.98], [2.27, 3.57, 12.54], [4.46, 1.18, 12.66], [4.46, 5.95, 12.66], [6.92, 0.0, 13.32], [3.47, 7.13, 13.35], [2.47, 5.94, 14.04], [2.47, 1.19, 14.04], [4.78, 3.57, 14.04], [4.47, 7.13, 14.72], [6.78, 4.75, 14.72], [6.78, 2.38, 14.72], [2.31, 3.57, 15.41], [5.78, 3.57, 15.41], [4.78, 2.38, 16.1], [4.78, 4.75, 16.1], [0.16, 7.13, 16.1], [6.78, 3.57, 16.78], [2.16, 1.19, 16.78], [2.16, 5.94, 16.78], [4.63, 7.13, 17.47], [1.16, 7.13, 17.47], [0.16, 5.94, 18.15], [0.16, 1.19, 18.15], [2.47, 3.57, 18.16], [2.16, 7.13, 18.84], [4.47, 4.75, 18.84], [4.47, 2.38, 18.84], [6.94, 3.57, 19.53], [3.47, 3.57, 19.53], [2.47, 2.38, 20.21], [2.47, 4.75, 20.21], [4.78, 7.13, 20.22], [4.47, 3.57, 20.9], [6.78, 1.19, 20.9], [6.78, 5.94, 20.9], [2.31, -0.0, 21.58], [5.78, 0.0, 21.58], [4.79, 5.95, 22.27], [4.79, 1.19, 22.26], [0.12, 3.56, 22.37], [6.78, 0.01, 22.96], [2.14, 4.74, 22.92], [2.13, 2.36, 22.97], [4.63, 3.57, 23.63], [1.19, 3.57, 23.7], [0.21, 2.4, 24.46], [0.22, 4.76, 24.43], [2.62, 7.09, 24.27], [2.27, 3.58, 24.98], [4.59, 1.17, 24.93], [4.61, 5.92, 25.03], [0.12, 0.0, 25.75], [3.59, 7.12, 25.65], [2.58, 5.98, 26.37], [2.56, 1.22, 26.25], [4.57, 0.08, 27.01], [1.64, 0.16, 52.52], [4.41, 6.01, 52.71], [6.59, 6.24, 51.14], [4.41, 3.96, 51.0], [1.86, 4.52, 51.38], [5.48, 1.57, 51.38], [6.55, 3.91, 49.45], [4.35, 6.17, 49.46], [0.94, 0.37, 49.26], [3.1, 2.53, 49.27], [3.09, 0.34, 47.53], [0.93, 2.59, 47.53], [2.0, 5.03, 47.6], [5.49, 1.46, 47.57], [3.08, 2.59, 45.86], [0.94, 0.35, 45.85], [4.39, 6.13, 45.65], [6.55, 3.92, 45.66], [6.54, 6.18, 43.93], [4.41, 3.89, 43.94], [2.0, 5.03, 43.94], [5.47, 1.47, 43.94], [6.56, 3.93, 42.22], [4.39, 6.14, 42.22], [0.95, 0.35, 42.02], [3.08, 2.6, 42.01], [3.1, 0.35, 40.3], [0.92, 2.59, 40.3], [1.99, 5.04, 40.3], [5.48, 1.46, 40.3], [3.08, 2.59, 38.59], [0.94, 0.35, 38.58], [4.39, 6.13, 38.38], [6.55, 3.92, 38.38], [6.54, 6.18, 36.66], [4.41, 3.89, 36.66], [2.0, 5.03, 36.67], [5.47, 1.47, 36.67], [6.56, 3.93, 34.95], [4.39, 6.14, 34.95], [0.95, 0.35, 34.75], [3.08, 2.6, 34.74], [3.07, 0.36, 33.03], [0.93, 2.59, 33.04], [2.03, 5.04, 33.03], [5.47, 1.45, 33.05], [3.09, 2.6, 31.32], [0.89, 0.39, 31.3], [4.36, 6.19, 31.08], [6.61, 3.92, 31.18], [6.48, 6.02, 29.51], [4.46, 3.92, 29.43], [2.13, 5.56, 29.23], [5.49, 1.39, 29.28], [6.67, 3.86, 27.93], [2.46, 2.86, 28.05]], "largest_force_eV_per_A": 0.167}, "notes_on_the_results": {"warnings": ["Alone, the slab of RuIn₃ has states deep in its gap, as a face that isn't fully reconstructed does. Its bare levels, the dipole and the work may therefore be far from a real surface's, and so may the line-up where the crystals hardly bond.", "The joined cell has rearranged, moving an atom of In in RuIn₃ by 3.2 Å, and another search could end elsewhere.", "Alone, the slab of RuIn₃ has rearranged, moving an atom of In by 3.1 Å, much as in the joined cell. Its bare levels are that slab's, and the work is measured against it."]}, "run_times": ["structure search with the learned potential PET-MAD and D3 (128 atoms): 394 s on 16 vCPUs (AMD EPYC).", "r²SCAN+rVV10 potentials and edges of a bulk crystal in our DFT code, 2 runs (8 to 16 atoms): 7 s each on 16 vCPUs (AMD EPYC, Intel Xeon).", "HSE06 band edges of a bulk crystal in our DFT code (8 atoms): 8 s on 16 vCPUs (AMD EPYC).", "HSE06 band edges of a bulk crystal in our DFT code (16 atoms): 5 s on 60 vCPUs (AMD EPYC).", "r²SCAN+rVV10 relaxation of a slab in our DFT code, 5 runs (56 to 128 atoms): 72 to 2,172 s each on 16 vCPUs (Intel Xeon).", "r²SCAN+rVV10 single point of a slab in our DFT code, 5 runs (56 to 128 atoms): 63 to 431 s each on 16 vCPUs (AMD EPYC, Intel Xeon)."]}